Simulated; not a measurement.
{"formula": "LaNpO5", "space_group": "C2/c", "property": "effective masses", "method": {"name": "r²SCAN without spin–orbit coupling or phonons, as the bare bands' conductivity masses, averaged over each edge's carriers at 300 K", "program": "The DFT code and BoltzTraP2 26.3.1"}, "notes": ["A carrier's mass is the harmonic mean over directions.", "The distance to the next band is the least at one k-point, among the states within 0.1 eV of the edge.", "Values are capped at 50 mₑ. A heavier mass is only rough, and the interpolation's noise can make it far too light.", "In reality an actinide's 5f bands are much changed by spin–orbit coupling and by correlation, which are left out, so the figures for any edge that is made of them are only a rough guide.", "Coordinates of k are in the reciprocal axes of the conventional cell.", "The remaining notes are on the crystal's structure and ground state.", "Where empty 5f levels set the gap, that in r²SCAN can be far narrower than a hybrid functional's, and we haven't tested it against measurement.", "With spin–orbit coupling a gap in r²SCAN is usually too narrow, so it needn't be nearer the real one than the gap without."], "caution": "Some of these results are doubtful; see the notes after them.", "structure": {"cell": {"a": 9.521, "b": 6.738, "c": 8.246, "beta": 115.68}, "sites": [["La", "4e", 0, 0.4559, 0.25], ["Np", "4a", 0, 0, 0], ["O", "4e", 0, 0.0969, 0.25], ["O", "8f", 0.0049, 0.2932, 0.9678], ["O", "8f", 0.2185, 0.0082, 0.6112]], "relaxed_in": "r²SCAN", "starting_structure": "a guess, made by putting other elements into another crystal's structure, and relaxing or resizing it with learned potentials"}, "values": {"electron_mass_mₑ": "over 50", "electron_masses_by_direction_mₑ": {"along c": "over 50", "along b": "over 50", "normal to the bc plane": "over 50"}, "electron_density_of_states_mass_mₑ": "over 50", "conduction_bottom_at": "zone-boundary point k = (1, 0, 0)", "distance_to_the_next_conduction_band_eV": 0.0, "hole_mass_mₑ": 1.5, "hole_masses_by_direction_mₑ": {"along c": 0.98, "along b": 1.2, "normal to the bc plane": 9.4}, "hole_density_of_states_mass_mₑ": 4.0, "effective_density_of_valence_states_at_300_K_per_cm3": 2e+20, "valence_top_at": "near k = (0.54, 0, 0.01)", "distance_to_the_next_valence_band_eV": 0.0}, "ground_state": {"method": "r²SCAN", "program": "dft", "energy_above_hull_meV_per_atom": 9, "magnetic_order": "none"}, "notes_on_the_results": {"notes": ["The conduction band comes within 0.02 eV of its bottom at a point near k = (0.54, 0, 0.01) too.", "Electrons, whose edge lies at the zone-boundary point k = (1, 0, 0): 130 mₑ along c, 1700 along b and 2200 normal to the bc plane, with a harmonic mean of 350. Their band comes within 0.02 eV of that edge at a point near k = (0.54, 0, 0.01), where the gap counts as direct. Their density-of-states mass, with all bands and valleys, is 54 mₑ. Two bands meet at the edge, to within 5 meV.", "HSE06 puts a band edge in another valley, so the masses may differ from these.", "With spin–orbit coupling the valence top is at Γ, so the holes' masses may differ from these.", "The gap of these bands, 1.41 eV, is well under HSE06's with spin–orbit coupling, 2.62, so their edges may be other states than the real ones, or have other shapes."], "on_the_method": {"known_error": "We have no test on bands as narrow as its electrons', whose masses depend strongly on the functional, and whose real carriers often hop as small polarons."}}, "run_times": {"this_property": ["r²SCAN single point with band energies, 5 runs (14 atoms, 45 k-points): from 10 s (bands at 72 k-points) to 37 s (bands at 320 k-points) on 16 vCPUs (Intel Xeon), summing to 1.9 min.", "r²SCAN single point with band energies (14 atoms, 45 k-points, bands at 2 k-points): 22 s on 4 vCPUs (Intel Xeon).", "BoltzTraP2, band interpolation and Boltzmann transport (14 atoms, 9 bands, 594 irreducible k-points): 7 s on 4 vCPUs (AMD EPYC).", "Together these used 32 vCPU-minutes."]}}